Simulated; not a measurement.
{"series": "Single impacts of an atom at 25 eV on bare amorphous InGaZnO₄, along the normal, aimed at point 1 of an evenly scattered sequence", "what_changes": "the projectile", "about": "These values are gathered from the members' own records, and the series may have further members that aren't given here. A pair of members is compared in the methods that have both. The methods disagree on it if two put it in opposite orders, each by more than any stated margin, and it's otherwise too close to tell if one is within that margin. Signs are counted likewise. A percentage is null where the mean size is within the margin. Agreement between methods doesn't show that they're right.", "quantities": [{"quantity": "the share of its energy that the projectile takes away, in %", "methods_and_checks": ["Each value is from one trajectory of a neutral atom into a slab at rest, by Born–Oppenheimer dynamics in VASP in the functional that is named. It hasn't been checked against measurements. The periodic cells are small, which can change what leaves and the damage. Such cells were tested against much larger ones with Ar, on a learned potential. Where either cell lost an atom off its top, both lost as many in about 70%. The counts of broken bonds differed by 28% of their mean. Bonds are judged by distance."], "members": [{"member": "H", "note": "In r²SCAN: The H goes right through the slab, and keeps 24.37 eV (97.5% of its energy). Nothing else leaves within 83 fs. No bond is left broken or new. Its own record lists a doubt."}, {"member": "O", "note": "In r²SCAN: The O hasn't left by the end, when it's 2.5 Å beneath the host's top, with 0.0 eV of kinetic energy. It's hardly moving along the normal. It's then within a bond's length of 2 Ga and 1 In. Nothing leaves within 229 fs. The computing time ran out before the slab could be relaxed. Its own record lists a doubt.", "r²SCAN": 0.0}, {"member": "F", "note": "In r²SCAN: The F hasn't left by the end, when it's 1.3 Å beneath the host's top, with 0.1 eV of kinetic energy. It's hardly moving along the normal. It's then within a bond's length of 1 Ga. Nothing leaves within 130 fs. The computing time ran out before the impact was over, so the slab wasn't relaxed. The run in r²SCAN was stopped early, at 130 fs. Its own record lists a doubt."}, {"member": "Cl", "note": "In r²SCAN: The Cl stays, and once relaxed lies 0.8 Å beneath the host's top, bonded to 2 Ga and 1 O (1.70 to 2.71 Å). Nothing leaves within 270 fs. Once relaxed, atoms of the slab that have moved by over 1 Å: 2 Ga, 1 Zn and 3 O (the deepest began 4.4 Å beneath the host's top). The furthest move is 1.96 Å. Bonds between its remaining atoms that are broken: 3 Ga–O, 2 Zn–O and 1 In–O. New ones: 4 Zn–O, 2 Ga–O and 1 In–O (2.00 to 2.35 Å).", "r²SCAN": 0.0}, {"member": "Ar", "note": "In r²SCAN: The Ar is reflected, and keeps 2.38 eV (9.5% of its energy). Nothing else leaves within 218 fs. Once relaxed, atoms of the slab that have moved by over 1 Å: 1 Ga, 1 Zn and 2 O (the deepest began 4.4 Å beneath the host's top), of which 1 took a like atom's place. The furthest move is 3.24 Å. Bonds between its remaining atoms that are broken: 2 Ga–O, 2 Zn–O and 1 In–O. New ones: 4 Zn–O, 3 Ga–O and 2 In–O (1.96 to 2.24 Å).", "r²SCAN": 9.5}, {"member": "Kr", "note": "In r²SCAN: The Kr is reflected, and keeps 0.52 eV (2.1% of its energy). Nothing else leaves within 353 fs. Once relaxed, atoms of the slab that have moved by over 1 Å: 1 Zn and 2 O (the deepest began 2.6 Å beneath the host's top), of which 1 took a like atom's place. The furthest move is 3.25 Å. Bonds between its remaining atoms that are broken: 3 Zn–O, 2 Ga–O and 1 In–O. New ones: 4 Zn–O, 3 Ga–O and 2 In–O (1.98 to 2.29 Å). Its own record lists a doubt.", "r²SCAN": 2.1}, {"member": "Xe", "note": "In r²SCAN: The Xe is reflected, and keeps 0.80 eV (3.2% of its energy). Nothing else leaves within 756 fs. Once relaxed, atoms of the slab that have moved by over 1 Å: 1 Ga and 1 Zn (the deepest began 4.4 Å beneath the host's top). The furthest move is 1.99 Å. Bonds between its remaining atoms that are broken: 3 Zn–O and 1 Ga–O. New ones: 4 Zn–O, 2 In–O and 2 Ga–O (2.00 to 2.51 Å). Its own record lists a doubt.", "r²SCAN": 3.2}]}, {"quantity": "the projectile's greatest depth beneath the host's highest atom, in Å", "methods_and_checks": ["Each value is from one trajectory of a neutral atom into a slab at rest, by Born–Oppenheimer dynamics in VASP in the functional that is named. It hasn't been checked against measurements."], "members": [{"member": "H", "note": "It goes right through the slab. Its own record lists a doubt."}, {"member": "O", "note": "Its own record lists a doubt.", "r²SCAN": 3.05}, {"member": "F", "note": "The run in r²SCAN was stopped early, at 130 fs. Its own record lists a doubt.", "r²SCAN": 1.59}, {"member": "Cl", "r²SCAN": 1.64}, {"member": "Ar", "r²SCAN": 1.12}, {"member": "Kr", "note": "Its own record lists a doubt.", "r²SCAN": 1.26}, {"member": "Xe", "note": "Its own record lists a doubt.", "r²SCAN": 1.41}]}, {"quantity": "the greatest kinetic energy of any of the slab's atoms, in eV", "methods_and_checks": ["Each value is from one trajectory of a neutral atom into a slab at rest, by Born–Oppenheimer dynamics in VASP in the functional that is named. It hasn't been checked against measurements."], "members": [{"member": "H", "note": "Its own record lists a doubt.", "r²SCAN": 0.2}, {"member": "O", "note": "Its own record lists a doubt.", "r²SCAN": 14.13}, {"member": "F", "note": "The run in r²SCAN was stopped early, at 130 fs. Its own record lists a doubt.", "r²SCAN": 9.46}, {"member": "Cl", "r²SCAN": 9.62}, {"member": "Ar", "r²SCAN": 8.61}, {"member": "Kr", "note": "Its own record lists a doubt.", "r²SCAN": 9.47}, {"member": "Xe", "note": "Its own record lists a doubt.", "r²SCAN": 9.14}]}, {"quantity": "the potential energy at the step with the greatest force on the projectile, in eV", "methods_and_checks": ["Single points in VASP on structures from one r²SCAN trajectory for each member, counted from the slab at rest and the projectile far away. All the methods share those structures, and what an impact leaves is partly chance, so their agreement doesn't make a jump between members a trend. No such energy has been checked against a measurement."], "members": [{"member": "H", "note": "Its own record lists a doubt.", "r²SCAN": 3.68, "r²SCAN+rVV10": 3.62, "PBEsol": 3.21, "RPBE": 3.83}, {"member": "O", "note": "Its own record lists a doubt.", "r²SCAN": 11.86, "r²SCAN+rVV10": 11.75, "PBEsol": 10.48, "RPBE": 12.23}, {"member": "F", "note": "The run in r²SCAN was stopped early, at 130 fs. Its own record lists a doubt.", "r²SCAN": 13.36, "r²SCAN+rVV10": 13.22, "PBEsol": 12.01, "RPBE": 13.72}, {"member": "Cl", "r²SCAN": 12.25, "r²SCAN+rVV10": 12.03, "PBEsol": 11.13, "RPBE": 12.88}, {"member": "Ar", "r²SCAN": 14.25, "r²SCAN+rVV10": 14.06, "PBEsol": 13.47, "RPBE": 15.0}, {"member": "Kr", "note": "Its own record lists a doubt.", "r²SCAN": 12.25, "r²SCAN+rVV10": 12.03, "PBEsol": 11.57, "RPBE": 13.17}, {"member": "Xe", "note": "Its own record lists a doubt.", "r²SCAN": 10.95, "r²SCAN+rVV10": 10.65, "PBEsol": 10.21, "RPBE": 11.9}], "agreement": {"margin": 0.2, "all methods": {"on_each_member's_sign": {"agree": 7, "disagree": 0}, "on_each_pair's_order": {"agree": 20, "disagree": 0, "too_close_to_tell": 1}}, "r²SCAN+rVV10 against r²SCAN": {"on_each_member's_sign": {"agree": 7, "disagree": 0}, "on_each_pair's_order": {"agree": 20, "disagree": 0, "too_close_to_tell": 1}, "mean_difference": -0.177, "mean_absolute_difference_as_percent_of_the_mean_size": 1.6, "mean_absolute_difference_in_changes_between_members_as_percent_of_their_mean_size": 2.8}, "PBEsol against r²SCAN": {"on_each_member's_sign": {"agree": 7, "disagree": 0}, "on_each_pair's_order": {"agree": 20, "disagree": 0, "too_close_to_tell": 1}, "mean_difference": -0.931, "mean_absolute_difference_as_percent_of_the_mean_size": 8.3, "mean_absolute_difference_in_changes_between_members_as_percent_of_their_mean_size": 12.1}, "RPBE against r²SCAN": {"on_each_member's_sign": {"agree": 7, "disagree": 0}, "on_each_pair's_order": {"agree": 20, "disagree": 0, "too_close_to_tell": 1}, "mean_difference": 0.59, "mean_absolute_difference_as_percent_of_the_mean_size": 5.3, "mean_absolute_difference_in_changes_between_members_as_percent_of_their_mean_size": 10.6}}}, {"quantity": "the lasting energy of the relaxed slab and of all that left it, in eV", "methods_and_checks": ["Single points in VASP on structures from one r²SCAN trajectory for each member, counted from the slab at rest and the projectile far away. All the methods share those structures, and what an impact leaves is partly chance, so their agreement doesn't make a jump between members a trend. No such energy has been checked against a measurement. The periodic cells are small, which can change what leaves and the damage. Such cells were tested against much larger ones with Ar, on a learned potential. Where either cell lost an atom off its top, both lost as many in about 70%. The counts of broken bonds differed by 28% of their mean. Bonds are judged by distance."], "members": [{"member": "H", "note": "No bond is left broken or new. Its own record lists a doubt."}, {"member": "O", "note": "The computing time ran out before the slab could be relaxed. Its own record lists a doubt."}, {"member": "F", "note": "The computing time ran out before the impact was over, so the slab wasn't relaxed. The run in r²SCAN was stopped early, at 130 fs. Its own record lists a doubt."}, {"member": "Cl", "r²SCAN": 2.72, "r²SCAN+rVV10": 2.53, "PBEsol": 1.73, "RPBE": 2.54}, {"member": "Ar", "r²SCAN": 1.5, "r²SCAN+rVV10": 1.43, "PBEsol": 1.39, "RPBE": 1.64}, {"member": "Kr", "note": "Its own record lists a doubt.", "r²SCAN": 1.5, "r²SCAN+rVV10": 1.44, "PBEsol": 1.38, "RPBE": 1.5}, {"member": "Xe", "note": "Its own record lists a doubt.", "r²SCAN": 1.59, "r²SCAN+rVV10": 1.56, "PBEsol": 1.42, "RPBE": 1.55}], "agreement": {"margin": 0.3, "all methods": {"on_each_member's_sign": {"agree": 4, "disagree": 0}, "on_each_pair's_order": {"agree": 3, "disagree": 0, "too_close_to_tell": 3}}, "r²SCAN+rVV10 against r²SCAN": {"on_each_member's_sign": {"agree": 4, "disagree": 0}, "on_each_pair's_order": {"agree": 3, "disagree": 0, "too_close_to_tell": 3}, "mean_difference": -0.0875, "mean_absolute_difference_as_percent_of_the_mean_size": 4.8, "mean_absolute_difference_in_changes_between_members_as_percent_of_their_mean_size": 13.1}, "PBEsol against r²SCAN": {"on_each_member's_sign": {"agree": 4, "disagree": 0}, "on_each_pair's_order": {"agree": 3, "disagree": 0, "too_close_to_tell": 3}, "mean_difference": -0.348, "mean_absolute_difference_as_percent_of_the_mean_size": 19.0, "mean_absolute_difference_in_changes_between_members_as_percent_of_their_mean_size": 71.7}, "RPBE against r²SCAN": {"on_each_member's_sign": {"agree": 4, "disagree": 0}, "on_each_pair's_order": {"agree": 3, "disagree": 0, "too_close_to_tell": 3}, "mean_difference": -0.02, "mean_absolute_difference_as_percent_of_the_mean_size": 4.9, "mean_absolute_difference_in_changes_between_members_as_percent_of_their_mean_size": 26.7}}}]}